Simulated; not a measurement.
{"formula": "Ca2AcSbO6", "space_group": "Pc", "property": "band gap", "method": {"name": "HSE06, without phonons or spin–orbit coupling, but for the values that name the coupling", "program": "dft", "known_error": "In our tests on crystals other than halides to which it gave 4 to 6 eV, HSE06 missed 14 measured band gaps by 0.4 eV on average, nearly always too narrow, and 28 edges of absorption by as much, either way."}, "notes": ["HSE06's band edges were sought on its k-mesh, at points where the ground state's bands lie at or near their edges, and where its own levels pointed to a narrower gap. So a place that symmetry doesn't fix is usually taken from those bands, and is only rough.", "The change that spin–orbit coupling makes to the gap is from HSE06 made self-consistent with it.", "Coordinates of k are in the reciprocal axes of the conventional cell."], "structure": {"cell": {"a": 5.749, "b": 5.918, "c": 10.029, "beta": 124.78}, "sites": [["Ca", "2a", 0, 0.1963, 0], ["Ca", "2a", 0.2639, 0.2498, 0.7478], ["Ac", "2a", 0.5227, 0.2909, 0.4958], ["Sb", "2a", 0.761, 0.2488, 0.2447], ["O", "2a", 0.0824, 0.2034, 0.4763], ["O", "2a", 0.4211, 0.2842, 0.0164], ["O", "2a", 0.5338, 0.0556, 0.2914], ["O", "2a", 0.6467, 0.4697, 0.8059], ["O", "2a", 0.8946, 0.02, 0.6866], ["O", "2a", 0.9915, 0.4332, 0.1939]], "relaxed_in": "r²SCAN", "starting_structure": "a guess, made by putting other elements into another crystal's structure, and relaxing or resizing it with learned potentials"}, "values": {"band_gap_eV": 5.51, "gap_type": "indirect", "valence_top_at": "near k = (0.44, 0, −0.12)", "conduction_bottom_at": "Γ", "least_direct_gap_eV": 5.73, "least_direct_gap_at": "Γ", "band_gap_with_spin_orbit_eV": 5.47, "least_direct_gap_with_spin_orbit_eV": 5.69}, "ground_state": {"method": "r²SCAN", "program": "dft", "energy_above_hull_meV_per_atom": 0, "band_gap_eV": 4.54, "band_gap_with_spin_orbit_eV": 4.51, "magnetic_order": "none"}, "run_times": {"this_property": ["HSE06 single point with band energies (20 atoms, 24 k-points, bands at 6 k-points): 25 s on 32 vCPUs (AMD EPYC).", "HSE06 single point with band energies (20 atoms, 18 k-points, bands at 1 k-point): 18 s on 16 vCPUs (AMD EPYC).", "HSE06+SOC single point with band energies (20 atoms, 18 k-points, bands at 1 k-point): 8.1 min on 32 vCPUs (AMD EPYC).", "Together these used 4.6 vCPU-hours."]}}